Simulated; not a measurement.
{"material": "amorphous Al₆₃Si₃₇ oxynitride with 20% N", "family": "silicate, aluminate and oxynitride glasses", "design": {"Al": 63, "Mg": 0, "Sr": 0, "La": 0, "Y": 0, "Sc": 0, "Ta": 0, "Ti": 0, "nitrogen": 20}, "nominal_atomic_percent": {"Al": 24.88, "Si": 14.61, "O": 48.4, "N": 12.1}, "method": "One small cell of this glass, which a learned potential quenched from the melt. r²SCAN in the DFT code relaxed the atoms without spin, in a cell whose volume the potential had set, and HSE06 was run on the result. A gap lies between a cell's highest filled and lowest empty levels at Γ, so tail and defect states count. The formation energy is from the elements' crystals and O₂ and N₂ molecules, with no correction. The quench is many orders of magnitude faster than any real melt's, and the glass has no hydrogen or pores, so a deposited film may be denser or lighter. This composition may crystallise, unmix or lose nitrogen when it is really melted.", "check_against_measurements": "None of these values has been checked against measurements.", "atoms_in_the_cell": {"Al": 20, "N": 10, "O": 39, "Si": 12}, "shows_crystalline_order": false, "formation_energy_ev_per_atom": -2.61, "r2scan_gap_ev": 3.836, "hse06_gap_ev": 4.768, "relaxation": {"converged": true, "steps": 8, "energy_change_ev": -0.07, "largest_force_left_ev_per_angstrom": 0.037}, "structure_from_the_learned_potential": {"cubic_cell_side_angstrom": 9.913, "positions_angstrom": {"Al": [[8.727, 5.067, 3.861], [1.611, 5.265, 2.153], [2.316, 2.319, 0.639], [1.962, 2.527, 3.27], [6.594, 7.818, 0.091], [2.992, 9.845, 8.274], [9.571, 0.099, 3.235], [6.783, 5.481, 1.428], [9.497, 7.113, 1.642], [8.712, 2.49, 5.08], [9.465, 4.929, 9.532], [0.806, 2.11, 7.995], [4.184, 3.768, 3.614], [0.847, 0.348, 5.552], [8.748, 0.117, 0.555], [6.781, 8.181, 6.659], [4.001, 0.344, 2.971], [3.224, 1.995, 6.153], [2.485, 4.247, 8.265], [6.077, 5.998, 4.537]], "N": [[0.134, 6.239, 3.269], [5.171, 4.477, 4.906], [1.076, 3.257, 1.67], [7.295, 6.667, 5.731], [5.886, 7.136, 8.304], [4.782, 2.363, 6.96], [8.383, 5.624, 8.187], [0.29, 8.861, 4.551], [9.538, 1.499, 6.552], [6.057, 4.8, 9.803]], "O": [[8.5, 4.024, 0.908], [6.853, 2.358, 5.326], [0.573, 5.95, 0.698], [2.502, 4.282, 3.402], [2.286, 7.021, 4.808], [3.438, 9.392, 4.425], [2.102, 3.053, 6.999], [9.429, 0.862, 8.988], [0.758, 3.794, 8.819], [5.392, 2.175, 9.752], [8.19, 0.833, 4.146], [3.434, 5.63, 7.904], [4.729, 7.134, 3.783], [3.956, 8.892, 1.874], [6.393, 4.377, 7.211], [5.591, 6.972, 1.357], [2.074, 1.26, 9.14], [2.979, 1.518, 2.066], [9.053, 1.37, 1.762], [4.71, 0.14, 8.313], [2.989, 6.36, 1.858], [9.571, 8.894, 1.728], [3.041, 8.126, 8.483], [4.979, 3.812, 2.013], [2.282, 0.478, 6.65], [6.258, 9.514, 5.588], [7.105, 1.458, 7.926], [0.101, 6.519, 6.054], [8.168, 9.006, 7.393], [7.943, 6.758, 0.838], [3.34, 3.651, 9.794], [3.404, 2.26, 4.427], [7.212, 9.388, 0.228], [7.152, 5.504, 3.165], [8.911, 3.348, 3.402], [8.728, 4.379, 5.552], [4.403, 7.582, 6.278], [0.798, 1.432, 4.061], [5.604, 0.931, 3.366]], "Si": [[6.656, 5.465, 8.375], [4.973, 3.639, 0.387], [5.516, 1.517, 8.255], [5.745, 3.446, 6.082], [4.12, 7.096, 7.86], [3.632, 7.877, 4.87], [4.199, 7.344, 2.117], [8.592, 5.819, 6.486], [6.609, 0.791, 4.589], [8.458, 0.642, 7.641], [9.343, 2.978, 1.846], [0.655, 7.237, 4.67]]}}, "structure_relaxed_by_dft": {"cubic_cell_side_angstrom": 9.913, "positions_angstrom": {"Al": [[8.725, 5.088, 3.865], [1.616, 5.276, 2.155], [2.301, 2.309, 0.629], [1.951, 2.522, 3.256], [6.589, 7.826, 0.086], [2.99, 9.825, 8.271], [9.566, 0.092, 3.247], [6.818, 5.479, 1.42], [9.509, 7.122, 1.643], [8.718, 2.484, 5.069], [9.481, 4.956, 9.537], [0.802, 2.138, 7.986], [4.166, 3.77, 3.617], [0.831, 0.344, 5.572], [8.7, 0.131, 0.577], [6.799, 8.18, 6.651], [4.017, 0.339, 2.958], [3.224, 1.985, 6.144], [2.51, 4.248, 8.254], [6.068, 5.993, 4.547]], "N": [[0.142, 6.255, 3.275], [5.166, 4.467, 4.908], [1.06, 3.248, 1.668], [7.316, 6.667, 5.712], [5.909, 7.122, 8.296], [4.775, 2.36, 6.958], [8.395, 5.61, 8.179], [0.296, 8.86, 4.556], [9.528, 1.503, 6.571], [6.06, 4.794, 9.806]], "O": [[8.503, 4.058, 0.917], [6.868, 2.362, 5.346], [0.589, 5.972, 0.695], [2.485, 4.271, 3.394], [2.293, 7.016, 4.834], [3.463, 9.372, 4.406], [2.103, 3.051, 6.994], [9.396, 0.865, 9.011], [0.768, 3.816, 8.814], [5.374, 2.173, 9.753], [8.185, 0.824, 4.159], [3.487, 5.608, 7.882], [4.732, 7.121, 3.766], [3.986, 8.895, 1.848], [6.406, 4.369, 7.205], [5.588, 6.957, 1.338], [2.056, 1.251, 9.127], [2.95, 1.5, 2.063], [9.01, 1.388, 1.771], [4.704, 0.13, 8.341], [2.989, 6.371, 1.856], [9.55, 8.906, 1.735], [3.038, 8.098, 8.453], [4.956, 3.792, 2.017], [2.291, 0.473, 6.639], [6.269, 9.533, 5.614], [7.089, 1.455, 7.937], [0.114, 6.531, 6.073], [8.182, 8.994, 7.407], [7.955, 6.77, 0.82], [3.327, 3.652, 9.803], [3.388, 2.252, 4.417], [7.169, 9.403, 0.252], [7.148, 5.512, 3.16], [8.893, 3.367, 3.397], [8.751, 4.391, 5.546], [4.431, 7.566, 6.259], [0.772, 1.459, 4.088], [5.611, 0.939, 3.372]], "Si": [[6.667, 5.446, 8.37], [4.967, 3.635, 0.396], [5.502, 1.512, 8.259], [5.737, 3.444, 6.088], [4.137, 7.085, 7.837], [3.65, 7.865, 4.863], [4.209, 7.345, 2.098], [8.605, 5.825, 6.485], [6.606, 0.802, 4.603], [8.446, 0.635, 7.66], [9.327, 2.989, 1.842], [0.67, 7.237, 4.685]]}}, "run_times": ["a learned potential's quench at 7 K/ps in LAMMPS, 4 melts to a run, 4 runs (400 atoms): 3,521 to 3,557 s each on 4 vCPUs (Intel Xeon).", "a learned potential's quench of 6 small cells in LAMMPS (81 atoms): 192 s on 4 vCPUs (AMD EPYC).", "r²SCAN relaxation, 6 runs (76 to 81 atoms): 13 to 38 s each on 16 vCPUs (AMD EPYC).", "r²SCAN single point, 6 runs (76 to 81 atoms): 5 to 15 s each on 16 vCPUs (AMD EPYC, Intel Xeon).", "HSE06 single point, 6 runs (76 to 81 atoms): 10 to 26 s each on 16 vCPUs (AMD EPYC, Intel Xeon)."]}